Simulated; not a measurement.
{"material": "P6₃/mmc Ti₂AlN(0001) on P31c Si₃N₄(10-10)", "family": "metals on semiconductors and insulators", "design": {"substrate": "Si3N4 P31c", "film": "Ti2AlN", "fit": 1}, "method": "One abrupt interface between two stoichiometric slabs in vacuum, at 0 K, with the film strained to the substrate. Indices are on the axes of each space group's standard setting. Each crystal was relaxed beforehand in r²SCAN+rVV10 in VASP. The learned potential PET-MAD ranked its faces and endings, and with D3 chose the arrangement, and but for magnetic metals and some other magnets set the film's thinning and inner displacements and each slab's far face, which DFT holds as they are. r²SCAN+rVV10 in our DFT code (PAW, 480 eV, dipole correction) relaxed up to 6 Å on each side of the interface, and the same atoms of each slab alone, for up to three pairs of endings. The values are those of the pair with the highest work of separation less the cost of its two cuts, which is the potential's less what the bare slabs gain in DFT. Band edges are those of the unstrained bulk crystals in HSE06, plus any spin–orbit shift from r²SCAN in VASP, lined up by the atoms' potentials in each slab's middle, and followed to the interface along any field there.", "check_against_measurements": {"summary": "The barriers were compared with published measurements on 249 pairs, whatever face was measured and with a pair's two barriers related by its measured gap, and were 0.45 eV off for electrons and 0.53 for holes (root mean square), with the largest misses on wide gaps. Their differences between two substrates under one metal beat predicting none, though for electrons only narrowly without the gaps of over 5 eV, but those between two metals on one substrate didn't: they were 0.44 eV off against 0.38, though 70% of those measured at 0.2 eV or more had the right sign. The works were compared with those of 62 pairs, mostly from liquid drops on ceramics or glass and then raised by 28% (the median by which the solid metals' calculated surface energies exceed their liquids' measured surface tensions), and were 0.76 J/m² too high on average, most of all on nitrides, SiC and diamond, and their differences were worse than predicting none (1.04 against 0.54 J/m²). The dipole is unchecked. Where two metals' barriers were calculated to differ by 0.65 eV or more, the measured difference was typically a third of that, so a ranking of metals is the calculation's, and may not hold in real contacts. The 25 electron barriers that were calculated at 0.6 eV or less, with 1.5 eV or more for holes, were 0.5 eV too low on average. About a fifth of the library was added after this comparison: most of its magnets, ordered alloys and semimetals, every crystal of over 24 atoms, and those with Pr, Nd or a noble gas. Eleven electron barriers with those metals, seven of them Cr's, were then 0.77 eV off, or 0.43 without Cr on BN, which was 2.2 eV too low. Three more were stopped unfinished.", "properties": {"electron barrier": {"bar": "missed, with an error in a change of substrate of 0.63 eV, against a bar of 0.40 and 1.31 for predicting no change", "least_change_taken_as_resolved": "0.65 eV"}, "hole barrier": {"bar": "missed, with an error in a change of substrate of 0.80 eV, against a bar of 0.40 and 1.71 for predicting no change", "least_change_taken_as_resolved": "0.8 eV"}}, "failed": {"a barrier's change between two metals on one substrate": "an error of 0.44 eV, against a bar of 0.40 and 0.38 for predicting no change", "work of separation": "an error in a change of 1.04 J/m², against a bar of 0.45 and 0.54 for predicting no change"}}, "known_limit": "Against measurements of liquid metals on crystals with a gap, this method's works of separation did worse than predicting no change. They are those of ideal, clean faces, and can be many times the measured ones, above all on diamond, SiC and nitrides.", "warnings": ["Only those faces of Si₃N₄ that have small cells were tried, so it may have one of lower energy.", "Nothing tests how far the two crystals would react in time, or whether this interface could be grown. Other faces, endings or oxygen contents can give very different values."], "caution": "Some of these results are doubtful; see the notes after them.", "substrate": {"formula": "Si3N4", "space_group": "P31c", "lattice_lengths_A": [7.744, 7.744, 5.614], "face": "(10-10)", "cells_in_the_ending": 1, "outer_planes_before_relaxing": "N₂, Si₂N at 0.5 Å, Si at 1.1 Å, Si at 1.7 Å (the cut goes through a plane of N₄, and leaves it partly filled, with N₂)", "on_the_relaxed_bare_face": "each element's outermost atom lies at a depth of 0.0 Å for N and 0.7 Å for Si", "hse06_gap_eV": 6.14, "r2scan_rvv10_gap_without_spin_orbit_coupling_eV": 5.31, "spin_orbit_coupling_included": false, "bare_ionisation_energy_eV": 8.43, "bare_electron_affinity_eV": 2.29}, "film": {"formula": "Ti2AlN", "space_group": "P6_3/mmc", "lattice_lengths_A": [2.975, 2.975, 13.605], "face": "(0001)", "cells_in_the_ending": 1, "outer_planes_before_relaxing": "Ti, N at 1.2 Å, Ti at 2.3 Å", "on_the_relaxed_bare_face": "each element's outermost atom lies at a depth of 0.0 Å for Ti, 1.1 Å for N and 4.5 Å for Al", "note": "The lattice lengths are the unstrained crystal's, and the bare levels the strained film's.", "bare_work_function_eV": 4.88}, "fit": "17 cells of Ti₂AlN(0001) on 3 of Si₃N₄(10-10), with [5-4-10] along [1-210], in 130.4 Å² and 388 atoms; the film is strained by +2.4% and −2.3% in the plane and +0.0% along its normal", "values": {"electron_barrier_eV": 3.43, "hole_barrier_eV": 2.72, "work_of_separation_J_per_m2": 4.53, "shortest_distance_across_A": 2.04, "interface_dipole_eV": -0.84}, "standard_errors": {}, "definitions": {"electron_barrier_eV": "The substrate's conduction edge less the Fermi level.", "hole_barrier_eV": "The Fermi level less the substrate's valence edge.", "work_of_separation_J_per_m2": "The energy to part the interface into two relaxed slabs, with the film still strained.", "shortest_distance_across_A": "The shortest distance between an atom of the substrate and one of the film.", "interface_dipole_eV": "How far joining raises the film's levels against the substrate's, from where a common vacuum level puts them."}, "search": ["the learned potential PET-MAD, with D3's dispersion, relaxed 128 placings of 4 pairs of endings, and has a work of separation of 4.85 J/m² for this one", "Si₃N₄ ends, before relaxing and in one cell of its face, in N₂, Si₂N at 0.5 Å, Si at 1.1 Å, Si at 1.7 Å (the cut goes through a plane of N₄, and leaves it partly filled, with N₂)", "Ti₂AlN ends, before relaxing and in one cell of its face, in Ti, N at 1.2 Å, Ti at 2.3 Å"], "other_endings": ["in the same DFT with Si₃N₄ ending in Si, SiN at 0.7 Å, N₄ at 1.2 Å, Si at 1.7 Å (the cut goes through a plane of Si₂, and leaves it partly filled, with Si), which ranks 1.14 J/m² behind: electron barrier 3.38 eV, hole barrier 2.76 eV, dipole +0.98 eV and work of separation 3.16 J/m², with a bare ionisation energy of 6.66 eV for Si₃N₄ and Ti–N nearest across (its joined cell's furthest atom, of Si, moved 1.59 Å; less sure, for states deep in a bare slab's gap and a rearranged joined cell)"], "bonding": "shortest distance across 2.04 Å (Ti–N, the film's atom first); contacts within 1.17 times their covalent radii and 0.7 Å of both atoms' shortest: Ti–N 19.9 per nm² at 2.04–2.56 Å, Ti–Si 13.0 per nm² at 2.46–2.82 Å", "structure": {"cell_A": [[0.0, 7.744, 0.0], [-16.841, 0.0, 0.0], [0.0, 0.0, 46.08]], "symbols": "N N N Si Si Si Si N N N N N Si Si Si Si N N N N N Si Si Si Si N N N N N N Si Si Si Si N N N N N Si Si Si Si N N N N N Si Si Si Si N N N N N N Si Si Si Si N N N N N Si Si Si Si N N N N N Si Si Si Si N N N N N N Si Si Si Si N N N N N Si Si Si Si N N N N N Si Si Si Si N N N N N N Si Si Si Si N N N N N Si Si Si Si N N N N N Si Si Si Si N N N N N N Si Si Si Si N N N N N Si Si Si Si N N N N N Si Si Si Si N N N N N N Si Si Si Si N N N N N Si Si Si Si N N N N N Si Si Si Si N N N N N N Si Si Si Si N N N N N Si Si Si Si N N N N N Si Si Si Si N N N N N N Si Si Si Si N N N N N Si Si Si Si N N N N N Si Si Si Si N N N Al Ti N Ti Al Ti N Ti Al Ti N Ti Al Ti N Ti Al Ti N Ti Al Ti N Ti Al Ti N Ti Al Ti N Ti Al Ti N Ti Al Ti N Ti Al Ti N Ti Al Ti N Ti Al Ti N Ti Al Ti N Ti Al Ti N Ti Al Ti N Ti Al Ti N Ti Al Ti N Ti Al Ti N Ti Al Ti N Ti Al Ti N Ti Al Ti N Ti Al Ti N Ti Al Ti N Ti Al Ti N Ti Al Ti N Ti Al Ti N Ti Al Ti N Ti Al Ti N Ti Al Ti N Ti Al Ti N Ti Al Ti N Ti Al Ti N Ti Al Ti N Ti", "substrate_atoms": 252, "positions_from_the_learned_potential_A": [[-8.44, 3.97, 7.15], [-10.38, 6.24, 6.57], [-9.71, 1.29, 6.75], [-4.94, 0.01, 7.26], [-9.39, 5.33, 7.45], [-9.47, 2.57, 7.76], [-7.07, 3.57, 8.42], [-11.09, 2.8, 8.66], [-8.21, 2.41, 8.96], [-5.78, 0.0, 8.8], [-9.68, 5.55, 9.12], [-6.95, 5.07, 9.32], [-5.63, 6.18, 9.58], [-5.65, 1.43, 9.85], [-8.43, 5.23, 10.24], [-8.44, 2.24, 10.61], [-9.78, 1.18, 10.82], [-6.88, 1.65, 11.11], [-8.73, 3.85, 11.21], [-11.05, 6.54, 11.27], [-8.23, 6.52, 11.36], [-9.64, 7.45, 11.72], [-6.78, 6.43, 12.31], [-6.78, 1.63, 12.85], [-8.42, 4.09, 12.88], [-6.89, 4.9, 13.12], [-8.2, 2.45, 13.41], [-9.58, 7.74, 13.43], [-6.78, 7.74, 13.43], [-11.01, 2.45, 13.45], [-9.7, 4.9, 13.73], [-5.61, 4.09, 13.98], [-9.59, 1.63, 14.01], [-9.59, 6.43, 14.55], [-6.78, 7.43, 15.13], [-11.01, 6.5, 15.54], [-8.2, 6.54, 15.56], [-5.93, 3.87, 15.67], [-9.7, 1.69, 15.74], [-6.89, 1.16, 16.05], [-5.61, 2.3, 16.32], [-5.61, 5.22, 16.7], [-8.42, 1.35, 16.87], [-8.42, 6.17, 17.25], [-9.7, 5.03, 17.52], [-6.89, 5.56, 17.83], [-8.74, 7.74, 17.9], [-11.01, 2.66, 18.0], [-8.2, 2.63, 18.02], [-9.59, 3.56, 18.44], [-6.78, 2.56, 19.01], [-6.78, 5.5, 19.56], [-8.42, 0.22, 19.59], [-6.89, 1.03, 19.83], [-8.2, 6.32, 20.12], [-9.58, 3.87, 20.14], [-6.78, 3.87, 20.14], [-11.01, 6.32, 20.16], [-9.7, 1.03, 20.44], [-5.61, 0.22, 20.69], [-9.59, 5.5, 20.71], [-9.58, 2.55, 21.23], [-6.77, 3.51, 21.82], [-10.98, 2.65, 22.23], [-8.17, 2.57, 22.22], [-5.92, 7.69, 22.38], [-9.71, 5.53, 22.44], [-6.91, 4.95, 22.77], [-5.63, 6.11, 23.04], [-5.57, 1.29, 23.39], [-8.47, 5.11, 23.55], [-8.41, 2.13, 23.88], [-9.71, 1.05, 24.25], [-6.87, 1.57, 24.51], [-8.82, 3.68, 24.51], [-11.05, 6.54, 24.71], [-8.27, 6.35, 24.71], [-9.59, 7.32, 25.29], [-6.89, 6.06, 25.69], [-6.75, 1.26, 26.19], [-8.74, 3.59, 26.21], [-7.36, 4.6, 26.75], [-8.34, 1.88, 26.78], [-6.76, 7.29, 26.88], [-2.83, 3.97, 7.15], [-4.77, 6.24, 6.57], [-4.1, 1.29, 6.75], [-16.16, 0.01, 7.26], [-3.77, 5.33, 7.45], [-3.86, 2.57, 7.76], [-1.45, 3.57, 8.42], [-5.48, 2.8, 8.66], [-2.6, 2.41, 8.96], [-0.17, 0.0, 8.8], [-4.07, 5.55, 9.12], [-1.34, 5.07, 9.32], [-0.02, 6.18, 9.58], [-0.03, 1.43, 9.85], [-2.82, 5.23, 10.24], [-2.83, 2.24, 10.61], [-4.17, 1.18, 10.82], [-1.27, 1.65, 11.11], [-3.12, 3.85, 11.21], [-5.43, 6.54, 11.27], [-2.62, 6.52, 11.36], [-4.03, 7.45, 11.72], [-1.17, 6.43, 12.31], [-1.17, 1.63, 12.85], [-2.81, 4.09, 12.88], [-1.28, 4.9, 13.12], [-2.59, 2.45, 13.41], [-3.97, 7.74, 13.43], [-1.16, 7.74, 13.43], [-5.4, 2.45, 13.45], [-4.08, 4.9, 13.73], [-0.0, 4.09, 13.98], [-3.97, 1.63, 14.01], [-3.97, 6.43, 14.55], [-1.17, 7.43, 15.13], [-5.4, 6.5, 15.54], [-2.59, 6.54, 15.56], [-0.32, 3.87, 15.67], [-4.08, 1.69, 15.74], [-1.28, 1.16, 16.05], [-0.0, 2.3, 16.32], [-0.0, 5.22, 16.7], [-2.81, 1.35, 16.87], [-2.81, 6.17, 17.25], [-4.08, 5.03, 17.52], [-1.28, 5.56, 17.83], [-3.12, 7.74, 17.9], [-5.4, 2.66, 18.0], [-2.59, 2.63, 18.02], [-3.97, 3.56, 18.44], [-1.17, 2.56, 19.01], [-1.17, 5.5, 19.56], [-2.81, 0.22, 19.59], [-1.28, 1.03, 19.83], [-2.59, 6.32, 20.12], [-3.97, 3.87, 20.14], [-1.16, 3.87, 20.14], [-5.4, 6.32, 20.16], [-4.08, 1.03, 20.44], [-0.0, 0.22, 20.69], [-3.97, 5.5, 20.71], [-3.96, 2.56, 21.24], [-1.17, 3.58, 21.84], [-5.38, 2.59, 22.26], [-2.58, 2.65, 22.26], [-0.29, 0.04, 22.39], [-4.09, 5.54, 22.44], [-1.27, 5.06, 22.77], [-16.83, 6.21, 23.05], [-16.8, 1.41, 23.4], [-2.81, 5.27, 23.57], [-2.83, 2.26, 23.94], [-4.1, 1.11, 24.3], [-1.25, 1.76, 24.5], [-3.11, 3.87, 24.57], [-5.44, 6.33, 24.76], [-2.64, 6.55, 24.74], [-4.08, 7.38, 25.35], [-1.21, 6.52, 25.7], [-0.99, 1.79, 26.18], [-2.95, 4.1, 26.23], [-1.58, 5.17, 26.82], [-2.51, 2.48, 26.89], [-0.97, 0.09, 26.84], [-14.06, 3.97, 7.15], [-16.0, 6.24, 6.57], [-15.32, 1.29, 6.75], [-10.55, 0.01, 7.26], [-15.0, 5.33, 7.45], [-15.09, 2.57, 7.76], [-12.68, 3.57, 8.42], [-16.7, 2.8, 8.66], [-13.83, 2.41, 8.96], [-11.4, 0.0, 8.8], [-15.3, 5.55, 9.12], [-12.57, 5.07, 9.32], [-11.24, 6.18, 9.58], [-11.26, 1.43, 9.85], [-14.04, 5.23, 10.24], [-14.06, 2.24, 10.61], [-15.4, 1.18, 10.82], [-12.49, 1.65, 11.11], [-14.35, 3.85, 11.21], [-16.66, 6.54, 11.27], [-13.85, 6.52, 11.36], [-15.25, 7.45, 11.72], [-12.39, 6.43, 12.31], [-12.39, 1.63, 12.85], [-14.04, 4.09, 12.88], [-12.5, 4.9, 13.12], [-13.82, 2.45, 13.41], [-15.2, 7.74, 13.43], [-12.39, 7.74, 13.43], [-16.62, 2.45, 13.45], [-15.31, 4.9, 13.73], [-11.23, 4.09, 13.98], [-15.2, 1.63, 14.01], [-15.2, 6.43, 14.55], [-12.39, 7.43, 15.13], [-16.62, 6.5, 15.54], [-13.82, 6.54, 15.56], [-11.54, 3.87, 15.67], [-15.31, 1.69, 15.74], [-12.5, 1.16, 16.05], [-11.23, 2.3, 16.32], [-11.23, 5.22, 16.7], [-14.04, 1.35, 16.87], [-14.04, 6.17, 17.25], [-15.31, 5.03, 17.52], [-12.5, 5.56, 17.83], [-14.35, 7.74, 17.9], [-16.62, 2.66, 18.0], [-13.82, 2.63, 18.02], [-15.2, 3.56, 18.44], [-12.39, 2.56, 19.01], [-12.39, 5.5, 19.56], [-14.04, 0.22, 19.59], [-12.5, 1.03, 19.83], [-13.82, 6.32, 20.12], [-15.2, 3.87, 20.14], [-12.39, 3.87, 20.14], [-16.62, 6.32, 20.16], [-15.31, 1.03, 20.44], [-11.23, 0.22, 20.69], [-15.2, 5.5, 20.71], [-15.19, 2.57, 21.24], [-12.38, 3.59, 21.83], [-16.61, 2.67, 22.24], [-13.83, 2.72, 22.28], [-11.56, 0.03, 22.37], [-15.31, 5.61, 22.43], [-12.5, 5.1, 22.7], [-11.21, 6.2, 23.02], [-11.2, 1.38, 23.38], [-14.0, 5.41, 23.51], [-14.03, 2.46, 23.97], [-15.32, 1.33, 24.33], [-12.43, 1.97, 24.46], [-14.27, 4.09, 24.59], [-16.62, 6.56, 24.75], [-13.83, 6.76, 24.62], [-15.23, 7.57, 25.31], [-12.43, 6.94, 25.63], [-11.97, 2.24, 26.1], [-14.01, 4.6, 26.2], [-12.69, 5.75, 26.84], [-13.4, 3.11, 26.93], [-12.14, 0.58, 26.7], [-16.52, 2.9, 39.51], [-15.16, 3.95, 37.29], [-16.81, 4.55, 36.12], [-16.47, 2.88, 34.96], [-15.14, 3.94, 32.75], [-16.47, 2.82, 30.53], [-16.78, 4.52, 29.41], [-15.12, 3.82, 28.28], [-14.53, 0.62, 39.51], [-13.18, 1.67, 37.29], [-14.83, 2.27, 36.12], [-14.49, 0.6, 34.96], [-13.16, 1.66, 32.75], [-14.51, 0.52, 30.51], [-14.85, 2.18, 29.4], [-13.23, 1.56, 28.28], [-15.53, 5.63, 39.51], [-14.17, 6.68, 37.29], [-15.82, 7.28, 36.12], [-15.48, 5.61, 34.96], [-14.15, 6.67, 32.75], [-15.48, 5.57, 30.53], [-15.85, 7.22, 29.38], [-14.22, 6.53, 28.13], [-11.56, 1.08, 39.51], [-10.21, 2.13, 37.29], [-11.86, 2.73, 36.12], [-11.52, 1.06, 34.96], [-10.18, 2.12, 32.75], [-11.52, 1.03, 30.51], [-11.85, 2.67, 29.38], [-10.1, 2.24, 28.07], [-12.55, 6.09, 39.51], [-11.2, 7.14, 37.29], [-12.85, 7.74, 36.12], [-12.51, 6.07, 34.96], [-11.17, 7.13, 32.75], [-12.51, 6.02, 30.52], [-12.86, 7.63, 29.37], [-11.21, 7.12, 28.16], [-13.54, 3.35, 39.51], [-12.19, 4.4, 37.29], [-13.84, 5.01, 36.12], [-13.5, 3.34, 34.96], [-12.17, 4.39, 32.75], [-13.49, 3.28, 30.55], [-13.83, 4.93, 29.39], [-12.17, 4.3, 28.21], [-8.59, 1.53, 39.51], [-7.24, 2.58, 37.29], [-8.88, 3.18, 36.12], [-8.55, 1.51, 34.96], [-7.21, 2.57, 32.75], [-8.56, 1.56, 30.51], [-8.87, 3.26, 29.38], [-7.14, 2.72, 28.27], [-9.58, 6.54, 39.51], [-8.23, 7.59, 37.29], [-9.87, 0.45, 36.12], [-9.54, 6.52, 34.96], [-8.2, 7.58, 32.75], [-9.54, 6.57, 30.5], [-9.92, 0.52, 29.33], [-8.33, 0.02, 28.14], [-10.57, 3.81, 39.51], [-9.22, 4.86, 37.29], [-10.86, 5.46, 36.12], [-10.53, 3.79, 34.96], [-9.19, 4.85, 32.75], [-10.53, 3.79, 30.52], [-10.86, 5.46, 29.36], [-9.17, 4.95, 28.24], [-5.62, 1.99, 39.51], [-4.27, 3.04, 37.29], [-5.91, 3.64, 36.12], [-5.58, 1.97, 34.96], [-4.24, 3.03, 32.75], [-5.57, 2.02, 30.53], [-5.86, 3.73, 29.41], [-4.18, 3.07, 28.2], [-6.61, 7.0, 39.51], [-5.26, 0.3, 37.29], [-6.9, 0.91, 36.12], [-6.57, 6.98, 34.96], [-5.23, 0.29, 32.75], [-6.58, 7.07, 30.54], [-6.91, 0.99, 29.37], [-5.27, 0.33, 28.15], [-7.6, 4.26, 39.51], [-6.25, 5.31, 37.29], [-7.89, 5.92, 36.12], [-7.56, 4.25, 34.96], [-6.22, 5.3, 32.75], [-7.55, 4.31, 30.55], [-7.89, 6.03, 29.38], [-6.3, 5.44, 28.29], [-2.65, 2.44, 39.51], [-1.29, 3.49, 37.29], [-2.94, 4.1, 36.12], [-2.6, 2.42, 34.96], [-1.27, 3.48, 32.75], [-2.6, 2.44, 30.54], [-2.92, 4.11, 29.4], [-1.19, 3.46, 28.21], [-3.64, 7.45, 39.51], [-2.29, 0.76, 37.29], [-3.93, 1.36, 36.12], [-3.59, 7.44, 34.96], [-2.26, 0.75, 32.75], [-3.6, 7.46, 30.52], [-3.95, 1.4, 29.4], [-2.36, 0.79, 28.24], [-4.63, 4.72, 39.51], [-3.28, 5.77, 37.29], [-4.92, 6.37, 36.12], [-4.58, 4.7, 34.96], [-3.25, 5.76, 32.75], [-4.58, 4.75, 30.54], [-4.93, 6.44, 29.4], [-3.29, 5.76, 28.19], [-0.67, 0.16, 39.51], [-16.15, 1.21, 37.29], [-0.96, 1.82, 36.12], [-0.62, 0.15, 34.96], [-16.13, 1.2, 32.75], [-0.63, 0.13, 30.54], [-0.97, 1.77, 29.39], [-16.2, 1.06, 28.09], [-1.66, 5.18, 39.51], [-0.3, 6.22, 37.29], [-1.95, 6.83, 36.12], [-1.61, 5.16, 34.96], [-0.28, 6.22, 32.75], [-1.61, 5.14, 30.55], [-1.97, 6.82, 29.4], [-0.41, 6.2, 28.28]], "relaxed_positions_A": [[-8.44, 3.97, 7.15], [-10.38, 6.24, 6.57], [-9.71, 1.29, 6.75], [-4.94, 0.01, 7.26], [-9.39, 5.33, 7.45], [-9.47, 2.57, 7.76], [-7.07, 3.57, 8.42], [-11.09, 2.8, 8.66], [-8.21, 2.41, 8.96], [-5.78, 0.0, 8.8], [-9.68, 5.55, 9.12], [-6.95, 5.07, 9.32], [-5.63, 6.18, 9.58], [-5.65, 1.43, 9.85], [-8.43, 5.23, 10.24], [-8.44, 2.24, 10.61], [-9.78, 1.18, 10.82], [-6.88, 1.65, 11.11], [-8.73, 3.85, 11.21], [-11.05, 6.54, 11.27], [-8.23, 6.52, 11.36], [-9.64, 7.45, 11.72], [-6.78, 6.43, 12.31], [-6.78, 1.63, 12.85], [-8.42, 4.09, 12.88], [-6.89, 4.9, 13.12], [-8.2, 2.45, 13.41], [-9.58, 7.74, 13.43], [-6.78, 7.74, 13.43], [-11.01, 2.45, 13.45], [-9.7, 4.9, 13.73], [-5.61, 4.09, 13.98], [-9.59, 1.63, 14.01], [-9.59, 6.43, 14.55], [-6.78, 7.43, 15.13], [-11.01, 6.5, 15.54], [-8.2, 6.54, 15.56], [-5.93, 3.87, 15.67], [-9.7, 1.69, 15.74], [-6.89, 1.16, 16.05], [-5.61, 2.3, 16.32], [-5.61, 5.22, 16.7], [-8.42, 1.35, 16.87], [-8.42, 6.17, 17.25], [-9.7, 5.03, 17.52], [-6.89, 5.56, 17.83], [-8.74, 7.74, 17.9], [-11.01, 2.66, 18.0], [-8.2, 2.63, 18.02], [-9.59, 3.56, 18.44], [-6.78, 2.56, 19.01], [-6.78, 5.5, 19.56], [-8.42, 0.22, 19.59], [-6.89, 1.03, 19.83], [-8.2, 6.32, 20.12], [-9.58, 3.87, 20.14], [-6.78, 3.87, 20.14], [-11.01, 6.32, 20.16], [-9.7, 1.03, 20.44], [-5.61, 0.22, 20.69], [-9.59, 5.5, 20.71], [-9.58, 2.55, 21.24], [-6.78, 3.51, 21.83], [-10.98, 2.65, 22.23], [-8.17, 2.57, 22.23], [-5.91, 7.7, 22.38], [-9.72, 5.53, 22.45], [-6.92, 4.97, 22.76], [-5.64, 6.12, 23.04], [-5.57, 1.3, 23.4], [-8.47, 5.12, 23.57], [-8.4, 2.13, 23.9], [-9.7, 1.05, 24.25], [-6.86, 1.57, 24.51], [-8.79, 3.69, 24.54], [-11.07, 6.55, 24.72], [-8.27, 6.37, 24.73], [-9.61, 7.34, 25.33], [-6.9, 6.08, 25.71], [-6.7, 1.3, 26.22], [-8.73, 3.62, 26.24], [-7.33, 4.64, 26.74], [-8.29, 1.93, 26.78], [-6.76, 7.33, 26.87], [-2.83, 3.97, 7.15], [-4.77, 6.24, 6.57], [-4.1, 1.29, 6.75], [-16.16, 0.01, 7.26], [-3.77, 5.33, 7.45], [-3.86, 2.57, 7.76], [-1.45, 3.57, 8.42], [-5.48, 2.8, 8.66], [-2.6, 2.41, 8.96], [-0.17, 0.0, 8.8], [-4.07, 5.55, 9.12], [-1.34, 5.07, 9.32], [-0.02, 6.18, 9.58], [-0.03, 1.43, 9.85], [-2.82, 5.23, 10.24], [-2.83, 2.24, 10.61], [-4.17, 1.18, 10.82], [-1.27, 1.65, 11.11], [-3.12, 3.85, 11.21], [-5.43, 6.54, 11.27], [-2.62, 6.52, 11.36], [-4.03, 7.45, 11.72], [-1.17, 6.43, 12.31], [-1.17, 1.63, 12.85], [-2.81, 4.09, 12.88], [-1.28, 4.9, 13.12], [-2.59, 2.45, 13.41], [-3.97, 7.74, 13.43], [-1.16, 7.74, 13.43], [-5.4, 2.45, 13.45], [-4.08, 4.9, 13.73], [-0.0, 4.09, 13.98], [-3.97, 1.63, 14.01], [-3.97, 6.43, 14.55], [-1.17, 7.43, 15.13], [-5.4, 6.5, 15.54], [-2.59, 6.54, 15.56], [-0.32, 3.87, 15.67], [-4.08, 1.69, 15.74], [-1.28, 1.16, 16.05], [-0.0, 2.3, 16.32], [-0.0, 5.22, 16.7], [-2.81, 1.35, 16.87], [-2.81, 6.17, 17.25], [-4.08, 5.03, 17.52], [-1.28, 5.56, 17.83], [-3.12, 7.74, 17.9], [-5.4, 2.66, 18.0], [-2.59, 2.63, 18.02], [-3.97, 3.56, 18.44], [-1.17, 2.56, 19.01], [-1.17, 5.5, 19.56], [-2.81, 0.22, 19.59], [-1.28, 1.03, 19.83], [-2.59, 6.32, 20.12], [-3.97, 3.87, 20.14], [-1.16, 3.87, 20.14], [-5.4, 6.32, 20.16], [-4.08, 1.03, 20.44], [-0.0, 0.22, 20.69], [-3.97, 5.5, 20.71], [-3.96, 2.56, 21.25], [-1.17, 3.58, 21.85], [-5.38, 2.6, 22.25], [-2.58, 2.66, 22.28], [-0.29, 0.04, 22.39], [-4.1, 5.53, 22.45], [-1.28, 5.06, 22.77], [-16.84, 6.21, 23.06], [-16.8, 1.4, 23.4], [-2.83, 5.26, 23.58], [-2.82, 2.27, 23.96], [-4.09, 1.12, 24.28], [-1.25, 1.76, 24.51], [-3.11, 3.87, 24.59], [-5.46, 6.35, 24.76], [-2.66, 6.55, 24.75], [-4.1, 7.39, 25.37], [-1.24, 6.51, 25.72], [-0.96, 1.78, 26.21], [-2.96, 4.09, 26.27], [-1.57, 5.15, 26.82], [-2.5, 2.46, 26.9], [-0.99, 0.08, 26.85], [-14.06, 3.97, 7.15], [-16.0, 6.24, 6.57], [-15.32, 1.29, 6.75], [-10.55, 0.01, 7.26], [-15.0, 5.33, 7.45], [-15.09, 2.57, 7.76], [-12.68, 3.57, 8.42], [-16.7, 2.8, 8.66], [-13.83, 2.41, 8.96], [-11.4, 0.0, 8.8], [-15.3, 5.55, 9.12], [-12.57, 5.07, 9.32], [-11.24, 6.18, 9.58], [-11.26, 1.43, 9.85], [-14.04, 5.23, 10.24], [-14.06, 2.24, 10.61], [-15.4, 1.18, 10.82], [-12.49, 1.65, 11.11], [-14.35, 3.85, 11.21], [-16.66, 6.54, 11.27], [-13.85, 6.52, 11.36], [-15.25, 7.45, 11.72], [-12.39, 6.43, 12.31], [-12.39, 1.63, 12.85], [-14.04, 4.09, 12.88], [-12.5, 4.9, 13.12], [-13.82, 2.45, 13.41], [-15.2, 7.74, 13.43], [-12.39, 7.74, 13.43], [-16.62, 2.45, 13.45], [-15.31, 4.9, 13.73], [-11.23, 4.09, 13.98], [-15.2, 1.63, 14.01], [-15.2, 6.43, 14.55], [-12.39, 7.43, 15.13], [-16.62, 6.5, 15.54], [-13.82, 6.54, 15.56], [-11.54, 3.87, 15.67], [-15.31, 1.69, 15.74], [-12.5, 1.16, 16.05], [-11.23, 2.3, 16.32], [-11.23, 5.22, 16.7], [-14.04, 1.35, 16.87], [-14.04, 6.17, 17.25], [-15.31, 5.03, 17.52], [-12.5, 5.56, 17.83], [-14.35, 7.74, 17.9], [-16.62, 2.66, 18.0], [-13.82, 2.63, 18.02], [-15.2, 3.56, 18.44], [-12.39, 2.56, 19.01], [-12.39, 5.5, 19.56], [-14.04, 0.22, 19.59], [-12.5, 1.03, 19.83], [-13.82, 6.32, 20.12], [-15.2, 3.87, 20.14], [-12.39, 3.87, 20.14], [-16.62, 6.32, 20.16], [-15.31, 1.03, 20.44], [-11.23, 0.22, 20.69], [-15.2, 5.5, 20.71], [-15.19, 2.56, 21.25], [-12.39, 3.58, 21.84], [-16.61, 2.67, 22.24], [-13.83, 2.71, 22.28], [-11.55, 0.03, 22.37], [-15.33, 5.6, 22.44], [-12.51, 5.09, 22.71], [-11.22, 6.2, 23.03], [-11.19, 1.38, 23.39], [-14.02, 5.39, 23.53], [-14.03, 2.44, 23.98], [-15.32, 1.3, 24.32], [-12.43, 1.95, 24.48], [-14.28, 4.06, 24.6], [-16.65, 6.56, 24.76], [-13.86, 6.73, 24.63], [-15.26, 7.56, 25.34], [-12.47, 6.87, 25.64], [-11.98, 2.14, 26.16], [-14.03, 4.52, 26.23], [-12.73, 5.64, 26.81], [-13.42, 3.04, 26.96], [-12.29, 0.48, 26.71], [-16.45, 2.89, 39.57], [-15.1, 3.94, 37.34], [-16.75, 4.54, 36.18], [-16.41, 2.87, 35.01], [-15.08, 3.93, 32.81], [-16.43, 2.82, 30.56], [-16.74, 4.51, 29.42], [-15.1, 3.79, 28.32], [-14.47, 0.61, 39.57], [-13.12, 1.66, 37.34], [-14.77, 2.27, 36.18], [-14.43, 0.59, 35.01], [-13.09, 1.65, 32.81], [-14.46, 0.52, 30.56], [-14.81, 2.16, 29.45], [-13.22, 1.55, 28.34], [-15.46, 5.62, 39.57], [-14.11, 6.67, 37.34], [-15.76, 7.28, 36.18], [-15.42, 5.61, 35.01], [-14.08, 6.66, 32.81], [-15.44, 5.57, 30.55], [-15.79, 7.21, 29.41], [-14.17, 6.56, 28.17], [-11.5, 1.07, 39.57], [-10.15, 2.12, 37.34], [-11.79, 2.72, 36.18], [-11.46, 1.05, 35.01], [-10.12, 2.11, 32.81], [-11.46, 1.03, 30.54], [-11.83, 2.66, 29.42], [-10.08, 2.26, 28.11], [-12.49, 6.08, 39.57], [-11.14, 7.13, 37.34], [-12.78, 7.73, 36.18], [-12.45, 6.06, 35.01], [-11.11, 7.12, 32.81], [-12.46, 6.01, 30.55], [-12.82, 7.63, 29.42], [-11.17, 7.15, 28.19], [-13.48, 3.35, 39.57], [-12.13, 4.4, 37.34], [-13.77, 5.0, 36.18], [-13.44, 3.33, 35.01], [-12.1, 4.39, 32.81], [-13.45, 3.28, 30.6], [-13.78, 4.91, 29.4], [-12.12, 4.28, 28.25], [-8.53, 1.52, 39.57], [-7.18, 2.57, 37.34], [-8.82, 3.18, 36.18], [-8.49, 1.51, 35.01], [-7.15, 2.56, 32.81], [-8.52, 1.56, 30.55], [-8.84, 3.27, 29.43], [-7.16, 2.72, 28.33], [-9.52, 6.53, 39.57], [-8.17, 7.58, 37.34], [-9.81, 0.44, 36.18], [-9.48, 6.52, 35.01], [-8.14, 7.57, 32.81], [-9.51, 6.56, 30.54], [-9.89, 0.52, 29.36], [-8.3, 0.04, 28.15], [-10.51, 3.8, 39.57], [-9.16, 4.85, 37.34], [-10.8, 5.45, 36.18], [-10.47, 3.78, 35.01], [-9.13, 4.84, 32.81], [-10.49, 3.78, 30.56], [-10.83, 5.47, 29.38], [-9.15, 4.96, 28.31], [-5.56, 1.98, 39.57], [-4.2, 3.03, 37.34], [-5.85, 3.63, 36.18], [-5.51, 1.96, 35.01], [-4.18, 3.02, 32.81], [-5.52, 2.02, 30.55], [-5.83, 3.73, 29.41], [-4.16, 3.05, 28.26], [-6.55, 6.99, 39.57], [-5.2, 0.3, 37.34], [-6.84, 0.9, 36.18], [-6.5, 6.97, 35.01], [-5.17, 0.29, 32.81], [-6.52, 7.06, 30.55], [-6.87, 0.99, 29.4], [-5.21, 0.3, 28.15], [-7.54, 4.26, 39.57], [-6.19, 5.31, 37.34], [-7.83, 5.91, 36.18], [-7.49, 4.24, 35.01], [-6.16, 5.3, 32.81], [-7.49, 4.31, 30.6], [-7.85, 6.02, 29.42], [-6.27, 5.45, 28.29], [-2.58, 2.43, 39.57], [-1.23, 3.48, 37.34], [-2.88, 4.09, 36.18], [-2.54, 2.42, 35.01], [-1.21, 3.47, 32.81], [-2.56, 2.43, 30.58], [-2.88, 4.1, 29.43], [-1.19, 3.47, 28.27], [-3.58, 7.44, 39.57], [-2.22, 0.75, 37.34], [-3.87, 1.36, 36.18], [-3.53, 7.43, 35.01], [-2.2, 0.74, 32.81], [-3.56, 7.45, 30.55], [-3.92, 1.39, 29.42], [-2.31, 0.78, 28.29], [-4.57, 4.71, 39.57], [-3.21, 5.76, 37.34], [-4.86, 6.37, 36.18], [-4.52, 4.69, 35.01], [-3.19, 5.75, 32.81], [-4.54, 4.75, 30.57], [-4.88, 6.43, 29.42], [-3.26, 5.75, 28.25], [-0.6, 0.16, 39.57], [-16.09, 1.21, 37.34], [-0.9, 1.81, 36.18], [-0.56, 0.14, 35.01], [-16.07, 1.2, 32.81], [-0.57, 0.12, 30.56], [-0.93, 1.76, 29.42], [-16.18, 1.02, 28.11], [-1.59, 5.17, 39.57], [-0.24, 6.22, 37.34], [-1.89, 6.82, 36.18], [-1.55, 5.15, 35.01], [-0.22, 6.21, 32.81], [-1.56, 5.13, 30.58], [-1.91, 6.8, 29.43], [-0.35, 6.2, 28.26]], "largest_force_eV_per_A": 0.034}, "notes_on_the_results": {"warnings": ["Si₃N₄'s bare levels, and so the dipole, are those of its partly filled plane, and may be far from a real surface's. So may the line-up, where the crystals hardly bond.", "Alone, the slab of Si₃N₄ has rearranged, moving an atom of N by 1.2 Å. Its bare levels are that slab's, and the work is measured against it."]}, "run_times": ["structure search with the learned potential PET-MAD and D3 (388 atoms): 3,762 s on 16 vCPUs (AMD EPYC).", "r²SCAN+rVV10 potentials and edges of a bulk crystal in our DFT code (28 atoms): 8 s on 16 vCPUs (AMD EPYC).", "HSE06 band edges of a bulk crystal in our DFT code (28 atoms): 12 s on 16 vCPUs (AMD EPYC).", "r²SCAN+rVV10 relaxation of a slab in our DFT code, 5 runs (136 to 388 atoms): 43 to 1,926 s each on 16 vCPUs (AMD EPYC, Intel Xeon).", "r²SCAN+rVV10 single point of a slab in our DFT code, 2 runs (388 atoms): 360 to 627 s each on 60 vCPUs (Intel Xeon).", "r²SCAN+rVV10 single point of a slab in our DFT code, 3 runs (136 to 252 atoms): 45 to 197 s each on 16 vCPUs (AMD EPYC)."]}